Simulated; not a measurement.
{"series": "Ta clusters on bare GaAs(110)", "what_changes": "the number of atoms", "about": "These values are gathered from the members' own records, and the series may have further members that aren't given here. A pair of members is compared in the methods that have both. The methods disagree on it if two put it in opposite orders, each by more than any stated margin, and it's otherwise too close to tell if one is within that margin. Signs are counted likewise. A percentage is null where the mean size is within the margin. Agreement between methods doesn't show that they're right.", "quantities": [{"quantity": "energy per atom over the bulk metal, in eV", "methods_and_checks": ["Slab DFT in our DFT code, on the lowest flat and heaped clusters that a search with learned potentials and DFT found. Each semilocal method relaxed those, and any hybrid's or VASP's values are single points. A positive binding is a gain. One that breaks or much stretches a bond of the slab counts as reacted, and is used only where no other was found, or where most clusters react. A cluster is heaped if an atom sits on top of others, or stands over 1.2 Å above one and clearly further from the slab, so an upright one counts. Any other is called flat, and can be tilted, puckered or even three-dimensional. Either may be a saddle. This method missed our own marks against measurements. In r²SCAN+rVV10, dimers' binding on metals had a median error of 47% (0.09 eV; always guessing the measured median gives 34%), too strong in 6 of 14, with the right sign in 10 of 11 changes over 0.1 eV. Lone atoms' binding, nearly all on metals, had a median error of 26% (0.53 eV; always guessing the measured median gives 15%), too strong in 21 of 26, with the right sign in 48 of 62 changes over 0.1 eV. Whether the flat cluster of six is the lower gave the observed wetting in 50 of 59 pairs, and wrongly said 'wets' in 9 and 'does not wet' in 0, while guessing that metals alone are wetted gets 50. No nitride, silica or passivated face was among these. The search can miss a form's lowest cluster, and the slab, its mesh or a sheet's cell can be too small. A search of twice the effort from another seed, on 25 random pairs whose surface mostly stays intact, ended over 0.1 eV lower for 8 of 129 structures and as much higher for 1 (by at most 1.2 eV, or 11% of that one's binding against free atoms). It found 6 forms that the first hadn't, and missed 3. With a denser mesh (and a metal one layer thicker) or a wider sheet, the binding per atom of 12 clusters of four against free atoms moved by at most 0.09 eV (2%). Heaped less flat moved by at most 0.11 eV (10% of its mean size), but for one case whose new search missed the lowest heap, by 2.0 eV."], "members": [{"member": "2 atoms", "note": "The surface reacts, and a lower structure may well have been missed.", "r²SCAN+rVV10": 2.07, "PBEsol": 1.81, "rev-vdW-DF2": 1.81}, {"member": "3 atoms", "note": "The surface reacts, and a lower structure may well have been missed.", "r²SCAN+rVV10": 1.76, "PBEsol": 1.52, "rev-vdW-DF2": 1.56}], "agreement": {"margin": 0.04, "all methods": {"on_each_member's_sign": {"agree": 2, "disagree": 0}, "on_each_pair's_order": {"agree": 1, "disagree": 0}}, "PBEsol against r²SCAN+rVV10": {"on_each_member's_sign": {"agree": 2, "disagree": 0}, "on_each_pair's_order": {"agree": 1, "disagree": 0}, "mean_difference": -0.25, "mean_absolute_difference_as_percent_of_the_mean_size": 13.1, "mean_absolute_difference_in_changes_between_members_as_percent_of_their_mean_size": 6.5}, "rev-vdW-DF2 against r²SCAN+rVV10": {"on_each_member's_sign": {"agree": 2, "disagree": 0}, "on_each_pair's_order": {"agree": 1, "disagree": 0}, "mean_difference": -0.23, "mean_absolute_difference_as_percent_of_the_mean_size": 12.0, "mean_absolute_difference_in_changes_between_members_as_percent_of_their_mean_size": 19.4}}}]}